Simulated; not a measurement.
{"formula": "Ta3FeAl2C", "space_group": "Fd-3m", "property": "magnetic ordering temperature, exchange couplings and magnons", "method": {"name": "r²SCAN linear response, with a classical Monte Carlo", "program": "The DFT code and UppASD 6.0.2"}, "notes": ["The spins are turned slightly, with all the electrons free to relax, and the energy is mapped on E = −Σ J e·e over pairs of unit vectors, so a positive J favours parallel spins.", "The Curie–Weiss temperature is much rougher than an ordering temperature, and can have the wrong sign where couplings compete.", "A coupling's neighbours are the number of such pairs that an atom of its first site has, on average.", "The values leave out spin–orbit coupling.", "The remaining notes are on the crystal's structure and ground state.", "r²SCAN can give a metal moments that are too large, or that the real one lacks, and can choose the wrong order."], "caution": "Some of these results are doubtful; see the notes after them.", "structure": {"origin_choice": 2, "cell": {"a": 11.573}, "sites": [["Ta", "48f", 0.433, 0.125, 0.125], ["Fe", "16c", 0, 0, 0], ["Al", "32e", 0.2073, 0.2073, 0.2073], ["C", "16d", 0.5, 0.5, 0.5]], "relaxed_in": "r²SCAN", "starting_structure": "a guess, made by putting other elements into another crystal's structure, and relaxing or resizing it with learned potentials"}, "values": {"neel_temperature_K": 250, "mean_field_temperature_K": 419, "curie_weiss_temperature_K": -625, "model_keeps_the_order": true, "magnon_bandwidth_meV": 287, "mean_spins_with_what_they_induce_μB": {"Fe": 1.26}, "chief_couplings": [{"pair": "Fe–Fe", "distance_Å": 4.09, "neighbours": 6, "spins": "67% opposed", "J_meV": -29.2}, {"pair": "Fe–Fe", "distance_Å": 7.09, "neighbours": 8, "spins": "opposed", "J_meV": -2.7}, {"pair": "Fe–Fe", "distance_Å": 7.09, "neighbours": 4, "spins": "parallel", "J_meV": -0.9}, {"pair": "Fe–Fe", "distance_Å": 8.18, "neighbours": 6, "spins": "parallel", "J_meV": 4.9}, {"pair": "Fe–Fe", "distance_Å": 8.18, "neighbours": 6, "spins": "parallel", "J_meV": 1.6}]}, "ground_state": {"method": "r²SCAN", "program": "dft", "energy_above_hull_meV_per_atom": 0, "magnetic_order": "antiferromagnetic"}, "notes_on_the_results": {"notes": ["In this calculation it is a metal.", "All of one atom's couplings add up to: Fe +116 meV. In such a sum each counts as positive where it favours this order. The model fades them out between 12 and 24 Å, and each sum is of the faded ones, though the chief couplings are given whole. Pairs that the crystal's symmetry relates have different couplings in this order, which no Heisenberg model on a rigid lattice would give. The couplings are therefore averaged for all but the magnons, and then add up to: Fe +108 meV. In the model, parallel spins lie 135 meV per spin above this order, with the structure held.", "In the model this order is stable against every small turn, so no spiral, canting or other order lies lower.", "Couplings that oppose this order cancel 43% of those that favour it. The Monte Carlo's figure is sensitive to errors in that share.", "The magnons are from linear spin-wave theory without anisotropy, and a softer mode lies below the long waves, so no speed is given for them. The higher magnons would be broadened by the electrons' spin flips.", "The response is on a k-mesh of 216 points, with a smearing of 0.1 eV.", "A metal's distant couplings converge slowly. In our test on 142 metals of up to 16 atoms, by the force theorem, a k-mesh 1.5 times as fine, with the couplings faded out by 36 Å, changed the mean-field temperature by a median 1%. It changed those stiffnesses and magnon speeds that we would give as values by a median 3%, and one in ten by over 14%, and it reversed the order's stability against small turns in 9 of the metals."]}, "run_times": {"this_property": ["r²SCAN single point (28 atoms, 75 k-points, spin-polarised, light settings): 15 s on 16 vCPUs (Intel Xeon).", "r²SCAN single point with exchange couplings (28 atoms, 6×6×6 k-mesh, spin-polarised): 39 min on 16 vCPUs (Intel Xeon).", "UppASD, classical Heisenberg Monte Carlo temperature scan with the model's ground state and spin waves (4 spins and 1,180 couplings per cell, supercells of some thousands of spins): 5.7 min on 2 vCPUs (Intel Xeon).", "Together these used 11 vCPU-hours."]}}